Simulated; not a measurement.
{"formula": "La5In3O", "space_group": "I4/mcm", "property": "electron–phonon coupling and superconductivity", "method": {"name": "An attempt at harmonic phonons and their coupling to the electrons by linear response in r²SCAN, without spin–orbit coupling", "program": "dft", "known_error": "In our tests, several metals that have been made had an imaginary phonon in PBEsol, and of the 48 that didn't, three had one in r²SCAN."}, "structure": {"cell": {"a": 8.604, "c": 15.01}, "sites": [["La", "4c", 0, 0, 0], ["La", "16l", 0.1581, 0.6581, 0.1557], ["In", "4a", 0, 0, 0.25], ["In", "8h", 0.3761, 0.8761, 0], ["O", "4b", 0, 0.5, 0.25]], "relaxed_in": "r²SCAN", "starting_structure": "a guess, made by putting other elements into another crystal's structure, and relaxing or resizing it with learned potentials"}, "values": {"electron_phonon_coupling_lambda": null, "superconducting_temperature_K": null}, "ground_state": {"method": "r²SCAN", "program": "dft", "energy_above_hull_meV_per_atom": 12, "magnetic_order": "none"}, "notes_on_the_results": {"notes": ["No value is given. In r²SCAN it has an imaginary harmonic phonon, of 2.6i meV at q = (0, 0, 1) in the reciprocal axes of the cell that is given. The crystal may distort, or be held by its atoms' own motion, or the functional may be wrong. A mode this small can also come from too few k-points. In that phonon, La has 98% of the atoms' mean square displacement. That displacement is 72% along c and 28% in the plane of a and b. Of the mean square motion between La and its nearest neighbours (In and O), nearly all is across the bonds."]}, "run_times": {"this_property": ["r²SCAN single point (18 atoms, 16 k-points): 13 s on 4 vCPUs (Intel Xeon).", "r²SCAN single point (18 atoms, 200 k-points): 28 s on 16 vCPUs (Intel Xeon).", "r²SCAN relaxation (18 atoms, 75 k-points, 2 steps): 8 s on 16 vCPUs (AMD EPYC).", "r²SCAN DFPT electron–phonon coupling with its ground state, Boltzmann resistivity and Eliashberg equations, stopped early after an imaginary phonon (18 atoms, 108 k-points, 4-point q-mesh): 7.8 min on 60 vCPUs (Intel Xeon).", "Together these used 8.0 vCPU-hours."]}}